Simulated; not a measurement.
{"formula": "BaTiIr", "space_group": "P4/nmm", "property": "orbital make-up of the electronic states", "method": {"name": "r²SCAN, with Löwdin's projections of the states", "program": "our DFT code", "known_error": "In our tests on 61 crystals, our DFT code and VASP agreed within 0.05 eV on a centre and 1 point on a share nine times in ten, but another choice of orbitals often changes a share by 10 to 60% of itself, and typically moves a centre by 0.1 eV, or by 0.3 for an early metal's d and 0.7 for a metal's p."}, "notes": ["Our DFT code projects the states on free atoms' orbitals, made orthogonal by Löwdin's method, and our own script averages over energy, so counts and shares are approximate.", "A shell's centre is the mean energy of the middle 80% of its filled states, over all its element's atoms, and its marks are the means around their 10% and 90% points. Its count includes its share of the bonds, so a formally empty shell has one too.", "Energies are from the Fermi level, and states are counted down to −12 eV, or −17 for Ba 5p and Ti 3d. A shell may have gaps between its marks, so its centre is a mean and needn't be a level. Weight in a distant band can pull a mark far out, and the centre too.", "Densities of states are of both spins, and are converged to about 5%, except beside narrow peaks and in dips. Those at the Fermi level are averaged over about 0.1 eV, so beside a steep edge they take in its tail.", "The rest of the states lies in shells that aren't named, such as most elements' outer s, or in no orbital, as between the atoms. Most metals' empty p shells aren't projected on, so their neighbours' counts and shares take in part of that weight.", "The empty d shell of Ba is projected on for the shares, and not for the counts.", "The d shell of Ba is wide enough to take in part of the neighbours' states, so its weight at the Fermi level can be too high.", "These states are calculated without spin–orbit coupling, which would split Ba 5p and Ir 5d."], "caution": "The crystal's structure or ground state is in some doubt; see the notes after the results.", "values": {"filled_shells": {"Ba 5p": {"electrons_per_atom": 6.0, "centre_eV": -14.17, "lower_mark_eV": -14.3, "upper_mark_eV": -14.0}, "Ti 3d": {"electrons_per_atom": 2.9, "centre_eV": -2.53, "lower_mark_eV": -3.9, "upper_mark_eV": -0.3}, "Ir 5d": {"electrons_per_atom": 8.2, "centre_eV": -3.12, "lower_mark_eV": -3.8, "upper_mark_eV": -2.2}}, "states_at_the_fermi_level_per_eV_per_atom": 0.91, "mean_states_per_eV_per_atom_in_ranges_from_the_fermi_level": {"−1.5 to 0 eV": 0.65, "−0.3 to 0 eV": 0.85, "0 to 0.3 eV": 1.32, "0 to 1.5 eV": 1.29}, "shares_at_the_fermi_level_percent": {"Ti 3d": 44, "Ba 5d": 32, "Ir 5d": 7, "the rest": 17}, "states_at_the_fermi_level_per_eV_per_atom_of_its_element": {"Ba 5d": 0.87, "Ti 3d": 1.22, "Ir 5d": 0.19}}, "structure": {"origin_choice": 2, "cell": {"a": 4.313, "c": 9.689}, "sites": [["Ba", "2c", 0.25, 0.25, 0.3036], ["Ti", "2a", 0.75, 0.25, 0], ["Ir", "2c", 0.25, 0.25, 0.8657]], "relaxed_in": "r²SCAN", "starting_structure": "a guess, made by putting other elements into a known structure and scaling its cell"}, "ground_state": {"method": "r²SCAN", "program": "our DFT code", "energy_above_hull_meV_per_atom": 101, "magnetic_order": "none"}, "notes_on_the_results": {"notes": ["Within 1.5 eV of the Fermi level the density of states, per eV and atom and averaged over about 0.1 eV, is highest (2.63) at the upper end of that range. Within 1.5 eV of the Fermi level it is lowest (0.15) at the lower end of that range.", "The remaining notes are on the crystal's structure and ground state.", "The crystal's relaxation moved far from the starting structure.", "Spin–orbit coupling takes the ground state's density of states at the Fermi level from 0.91 to 1.26 per eV per atom. So large a change may come from a sharp peak, and is then unreliable."]}, "run_times": {"this_property": ["Our DFT code, r²SCAN single point with density of states, 2 runs (6 atoms, 256 k-points, 1,575-point k-mesh for the density of states): 42 to 72 s each on 4 vCPUs (Intel Xeon).", "Of these, the runs added for the analysis of the shells (methods run: r²SCAN) used 2.8 vCPU-minutes.", "Of these, the runs added for the analysis of the Fermi level (methods run: r²SCAN) used 4.8 vCPU-minutes.", "A calculation may also rest on runs that weren't added for it."]}}